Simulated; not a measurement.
{"formula": "Fr4RhO5", "space_group": "I4", "property": "relaxed structure and formation energy", "method": {"name": "r²SCAN", "program": "dft", "known_error": "On oxides and halides in our tests, it missed measured formation enthalpies by 0.07 eV per atom and volumes by 1% on average."}, "notes": ["A learned potential took the relaxation's first steps, and DFT finished it. No distortion of lower symmetry was looked for, except any that an order of spins or orbitals brings, so the crystal may be unstable against one.", "The values with spin–orbit coupling rest on a further run, with no atom moved and the spins started along c. All the others leave it out.", "The hull is built from a list of measured and predicted phases of these elements, in the same method. Most of those were relaxed by a learned potential and then loosely by DFT, which in a few left the potential's cell as it was.", "A label such as O1 counts that element's sites, in the structure's order.", "The formation energy is relative to bcc Fr (a calculated form, as the solid has never been made), fcc Rh and O₂ molecules.", "Our list of phases has no other structure of this formula, so none was compared.", "Nearly all the compounds of Fr from which the hull is built are copies of like elements' compounds, so a missing competing phase is likelier than usual.", "Francium has no stable isotope, so this crystal is radioactive.", "Its gap is called direct or indirect in the zone of the magnetic cell, which is twice as large as the crystal's primitive cell and folds its bands.", "The magnetic orders were compared without spin–orbit coupling, which is strong on Rh, and can change which is lowest.", "r²SCAN can choose the wrong magnetic order, or give one to a crystal that really has none."], "caution": "Some of these results are doubtful; see the notes after them.", "structure": {"cell": {"a": 9.033, "c": 6.003}, "sites": [["Fr", "8c", 0.1073, 0.2989, 0], ["Rh", "2a", 0, 0, 0.4512], ["O", "2a", 0, 0, 0.1456], ["O", "8c", 0.068, 0.198, 0.5014]], "relaxed_in": "r²SCAN", "before_relaxation": {"source": "a guess, made by putting other elements into another crystal's structure, with its cell estimated from like compounds, by learned potentials and a fit to DFT's volumes", "space_group": "I4", "cell": {"a": 9.005, "c": 6.094}, "sites": [["Fr", "8c", 0.1049, 0.3, 0], ["Rh", "2a", 0, 0, 0.4519], ["O", "2a", 0, 0, 0.1521], ["O", "8c", 0.0668, 0.1999, 0.5257]]}}, "values": {"formation_energy_eV_per_atom": -1.131, "energy_above_hull_meV_per_atom": 14, "band_gap_eV": 1.14, "gap_is_direct": false, "least_direct_gap_eV": 1.16, "density_g_per_cm3": 7.29, "volume_Å3_per_atom": 24.49, "magnetic_order": "antiferromagnetic", "kind_of_order_is_decided_in_this_method": true, "net_moment_μB_per_formula_unit": 0.0, "formation_energy_with_spin_orbit_eV_per_atom": -1.141, "band_gap_with_spin_orbit_eV": 1.09, "dimensions_of_bonding": 3, "is_polar": true, "nearest_neighbours_Å": {"Rh–O": 1.83, "Fr–O": 2.93}, "neighbours": {"Fr": "6 O (5 at 2.93 to 3.17 and 1 at 3.89 Å) [5 more O at 4.52 to 4.58 Å]", "Rh": "5 O (1 at 1.83 and 4 at 1.92 Å) [RhO₅ square pyramid]", "O1": "1 Rh at 1.83 Å and 4 Fr at 3.00 Å", "O2": "1 Rh at 1.92 Å and 5 Fr (4 at 2.93 to 3.17 and 1 at 3.89 Å)"}, "shortest_distances_of_other_pairs_Å": {"Fr–Rh": 3.95}, "lowest_mixture_of_other_formulas": [{"formula": "Fr3RhO4", "space_group": "Pnma", "share_of_atoms": 0.8, "formation_energy_eV_per_atom": -1.171, "structure_is_by_analogy": true}, {"formula": "Fr2O2", "space_group": "Immm", "share_of_atoms": 0.2, "formation_energy_eV_per_atom": -1.041, "structure_is_by_analogy": true}], "energy_above_that_mixture_meV_per_atom": 14}, "notes_on_the_results": {"notes": ["The relaxed crystal is itself among the listed phases, one built by analogy with a form of Cs₄RhO₅.", "Without a U, the gap in r²SCAN of a compound with moments on an open d shell can be several times too narrow."]}, "run_times": {"relaxation_and_ground_state": ["The learned potential PET-MAD, first guess at the structure, which DFT may not use (10 atoms): 12 s on 4 vCPUs (Intel Xeon).", "r²SCAN single point, 6 runs: from 7 s (10 atoms, 32 k-points, light settings) to 57 s (10 atoms, 160 k-points, spin-polarised) on 4 vCPUs (AMD EPYC), summing to 3.1 min.", "r²SCAN single point, 2 runs (20 atoms, spin-polarised): 18 s (16 k-points, light settings) and 1.8 min (80 k-points) on 16 vCPUs (Intel Xeon).", "r²SCAN relaxation (10 atoms, 96 k-points, spin-polarised, 8 steps): 3.2 min on 16 vCPUs (Intel Xeon).", "r²SCAN single point with band energies, 3 runs (20 atoms, spin-polarised): from 38 s (16 k-points, bands at 10 k-points) to 4.0 min (80 k-points, bands at 27 k-points) on 16 vCPUs, summing to 6.3 min.", "r²SCAN+SOC single point with band energies (20 atoms, 16 k-points, bands at 10 k-points): 7.5 min on 16 vCPUs (Intel Xeon).", "Together these used 5.3 vCPU-hours."]}}